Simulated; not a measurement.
{"series": "Pairs of a vacancy of Zn with a defect on a site of Zn in wurtzite ZnO, at the charge +1", "what_changes": "the partner", "about": "These values are gathered from the members' own records, and the series may have further members that aren't given here. A pair of members is compared in the methods that have both. The methods disagree on it if two put it in opposite orders, each by more than any stated margin, and it's otherwise too close to tell if one is within that margin. Signs are counted likewise. A percentage is null where the mean size is within the margin. Agreement between methods doesn't show that they're right.", "quantities": [{"quantity": "the relaxation volume with the Fermi level tied to the conduction band's edge, in Å³", "methods_and_checks": ["Plane-wave PAW DFT, from supercells' stresses, with each method on its own lattice. Against measurements, and as a share of their mean size, HSE06 missed the volumes of 12 dopants in Si, Ge, GaAs and diamond by 20% on average, the pressure shifts of 16 levels in Si, Ge, GaAs and InP by 19%, and the traceless dipoles of 6 defects in Si and diamond by 26%, with every clear sign right. Most of those levels' shifts are largely the band's own. No other host was checked, and so no oxide or nitride."], "members": [{"member": "Al on a site of Zn", "HSE06": 4.6, "DD-r²SCAN": 4.6, "HSEsol": 3.4}, {"member": "Ga on a site of Zn", "HSE06": 7.6, "DD-r²SCAN": 7.3, "HSEsol": 6.1}, {"member": "In on a site of Zn", "HSE06": 13.9, "DD-r²SCAN": 12.7, "HSEsol": 11.9}, {"member": "Si on a site of Zn", "HSE06": 3.1, "DD-r²SCAN": 2.5, "HSEsol": 2.1}, {"member": "Sn on a site of Zn", "HSE06": 13.2}], "agreement": {"margin": 0.7, "all methods": {"on_each_member's_sign": {"agree": 4, "disagree": 0}, "on_each_pair's_order": {"agree": 6, "disagree": 0}}, "DD-r²SCAN against HSE06": {"on_each_member's_sign": {"agree": 4, "disagree": 0}, "on_each_pair's_order": {"agree": 6, "disagree": 0}, "mean_difference": -0.525, "mean_absolute_difference_as_percent_of_the_mean_size": 7.2, "mean_absolute_difference_in_changes_between_members_as_percent_of_their_mean_size": 11.0}, "HSEsol against HSE06": {"on_each_member's_sign": {"agree": 4, "disagree": 0}, "on_each_pair's_order": {"agree": 6, "disagree": 0}, "mean_difference": -1.42, "mean_absolute_difference_as_percent_of_the_mean_size": 19.5, "mean_absolute_difference_in_changes_between_members_as_percent_of_their_mean_size": 9.3}}}]}